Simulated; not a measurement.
{"material": "Pm-3n W(100) on R-3c Fe₂O₃(10-11)", "family": "metals on semiconductors and insulators", "design": {"substrate": "Fe2O3", "film": "W Pm-3n", "fit": 1}, "method": "One abrupt interface between two stoichiometric slabs in vacuum, at 0 K, with the film strained to the substrate. Indices are on the axes of each space group's standard setting. Each crystal was relaxed beforehand in r²SCAN+rVV10 in VASP. The learned potential PET-MAD ranked its faces and endings, and with D3 chose the arrangement, and but for magnetic metals and some other magnets set the film's thinning and inner displacements and each slab's far face, which DFT holds as they are. r²SCAN+rVV10 in our DFT code (PAW, 480 eV, dipole correction) relaxed up to 6 Å on each side of the interface, and the same atoms of each slab alone, for up to three pairs of endings. The values are those of the pair with the highest work of separation less the cost of its two cuts, which is the potential's less what the bare slabs gain in DFT. Band edges are those of the unstrained bulk crystals in HSE06, plus any spin–orbit shift from r²SCAN in VASP, lined up by the atoms' potentials in each slab's middle, and followed to the interface along any field there.", "check_against_measurements": {"summary": "The barriers were compared with published measurements on 249 pairs, whatever face was measured and with a pair's two barriers related by its measured gap, and were 0.45 eV off for electrons and 0.53 for holes (root mean square), with the largest misses on wide gaps. Their differences between two substrates under one metal beat predicting none, though for electrons only narrowly without the gaps of over 5 eV, but those between two metals on one substrate didn't: they were 0.44 eV off against 0.38, though 70% of those measured at 0.2 eV or more had the right sign. The works were compared with those of 62 pairs, mostly from liquid drops on ceramics or glass and then raised by 28% (the median by which the solid metals' calculated surface energies exceed their liquids' measured surface tensions), and were 0.76 J/m² too high on average, most of all on nitrides, SiC and diamond, and their differences were worse than predicting none (1.04 against 0.54 J/m²). The dipole is unchecked. Where two metals' barriers were calculated to differ by 0.65 eV or more, the measured difference was typically a third of that, so a ranking of metals is the calculation's, and may not hold in real contacts. The 25 electron barriers that were calculated at 0.6 eV or less, with 1.5 eV or more for holes, were 0.5 eV too low on average. About a fifth of the library was added after this comparison: most of its magnets, ordered alloys and semimetals, every crystal of over 24 atoms, and those with Pr, Nd or a noble gas. Eleven electron barriers with those metals, seven of them Cr's, were then 0.77 eV off, or 0.43 without Cr on BN, which was 2.2 eV too low. Three more were stopped unfinished.", "properties": {"electron barrier": {"bar": "missed, with an error in a change of substrate of 0.63 eV, against a bar of 0.40 and 1.31 for predicting no change", "least_change_taken_as_resolved": "0.65 eV"}, "hole barrier": {"bar": "missed, with an error in a change of substrate of 0.80 eV, against a bar of 0.40 and 1.71 for predicting no change", "least_change_taken_as_resolved": "0.8 eV"}}, "failed": {"a barrier's change between two metals on one substrate": "an error of 0.44 eV, against a bar of 0.40 and 0.38 for predicting no change", "work of separation": "an error in a change of 1.04 J/m², against a bar of 0.45 and 0.54 for predicting no change"}}, "known_limit": "Against measurements of liquid metals on crystals with a gap, this method's works of separation did worse than predicting no change. They are those of ideal, clean faces, and can be many times the measured ones, above all on diamond, SiC and nitrides. Our DFT code often warns that a k-mesh, which is shifted off Γ, lacks the crystal's symmetry. For 107 bulk crystals with that warning, the HSE06 gaps were within 0.1 eV of VASP's. Its effect on the slabs is untested.", "warnings": ["HSE06 can miss a magnet's gap by over 1 eV. It makes those of iron(III)'s and chromium(III)'s oxides too wide, and those of manganese(II)'s compounds too narrow.", "Nothing tests how far the two crystals would react in time, or whether this interface could be grown. Other faces, endings or oxygen contents can give very different values."], "caution": "Some of these results are doubtful; see the notes after them.", "substrate": {"formula": "Fe2O3", "space_group": "R-3c", "lattice_lengths_A": [4.993, 4.993, 13.698], "face": "(10-11)", "cells_in_the_ending": 1, "outer_planes_before_relaxing": "O, Fe at 0.4 Å, O at 0.8 Å, Fe at 1.2 Å", "on_the_relaxed_bare_face": "each element's outermost atom lies at a depth of 0.0 Å for O and 0.7 Å for Fe", "space_group_note": "The group is that without the spins. The cell was relaxed in a magnetic order of lower symmetry.", "hse06_gap_eV": 3.44, "r2scan_rvv10_gap_without_spin_orbit_coupling_eV": 1.54, "spin_orbit_coupling_included": false, "bare_ionisation_energy_eV": 7.53, "bare_electron_affinity_eV": 4.09}, "film": {"formula": "W", "space_group": "Pm-3n", "lattice_lengths_A": [5.037, 5.037, 5.037], "face": "(100)", "cells_in_the_ending": 1, "outer_planes_before_relaxing": "W₃, W at 1.3 Å, W₃ at 2.5 Å", "note": "The lattice lengths are the unstrained crystal's, and the bare levels the strained film's.", "bare_work_function_eV": 5.25}, "fit": "2 cells of W(100) on 2 of Fe₂O₃(10-11), with [010] along [1-210], in 47.8 Å² and 150 atoms; the film is strained by −0.9% and −4.9% in the plane and +1.9% along its normal", "values": {"electron_barrier_eV": 1.21, "hole_barrier_eV": 2.23, "work_of_separation_J_per_m2": 3.38, "shortest_distance_across_A": 1.92, "interface_dipole_eV": -0.04}, "standard_errors": {}, "definitions": {"electron_barrier_eV": "The substrate's conduction edge less the Fermi level.", "hole_barrier_eV": "The Fermi level less the substrate's valence edge.", "work_of_separation_J_per_m2": "The energy to part the interface into two relaxed slabs, with the film still strained.", "shortest_distance_across_A": "The shortest distance between an atom of the substrate and one of the film.", "interface_dipole_eV": "How far joining raises the film's levels against the substrate's, from where a common vacuum level puts them."}, "search": ["the learned potential PET-MAD, with D3's dispersion, relaxed 32 placings of 2 pairs of endings, and has a work of separation of 3.07 J/m² for this one", "Fe₂O₃ ends, before relaxing and in one cell of its face, in O, Fe at 0.4 Å, O at 0.8 Å, Fe at 1.2 Å", "W ends, before relaxing and in one cell of its face, in W₃, W at 1.3 Å, W₃ at 2.5 Å", "the potential has no spin, and was given Ga in place of Fe"], "other_endings": ["in the same DFT with W ending in W, W₃ at 1.3 Å, W at 2.5 Å, which ranks 0.22 J/m² behind: electron barrier 1.09 eV, hole barrier 2.35 eV, dipole −0.79 eV and work of separation 3.07 J/m², with a bare work function of 4.38 eV for W and W–O nearest across (its joined cell's furthest atom, of Fe, moved 0.98 Å)"], "bonding": "shortest distance across 1.92 Å (W–O, the film's atom first); contacts within 1.17 times their covalent radii and 0.7 Å of both atoms' shortest: W–O 12.6 per nm² at 1.92–2.18 Å, W–Fe 10.5 per nm² at 2.71–3.04 Å", "magnetism": ["bulk Fe₂O₃ is antiferromagnetic, with 3.9 µB on Fe, which came lowest from 10 collinear starts in VASP's r²SCAN before it was relaxed, by 102 meV for each magnetic atom; longer and non-collinear orders weren't tried, and the real crystal's may differ", "in our DFT code's spheres, which differ from VASP's, its magnetic atoms nearest the interface have 3.0 µB on Fe, against 3.4 µB on Fe at the bare face; inside the slab they have 3.6 to 3.7 µB on Fe", "Fe₂O₃'s cells are counted as magnetic ones, and its slab's moments needn't cancel", "with spins started as in the bulk, the joined cell has 2.0 µB, and its parts 0.0"], "moments_of_the_structures_atoms_bohr_magnetons": [-0.02, 3.4, -0.12, -3.48, -0.01, 0.13, -3.66, 0.0, 3.6, 0.04, 0.03, 3.68, 0.02, -3.68, -0.0, 0.0, -3.65, 0.0, 3.69, -0.0, 0.0, 3.69, 0.0, -3.69, -0.0, 0.0, -3.69, -0.0, 3.69, -0.0, -0.0, 3.69, 0.0, -3.69, -0.0, -0.0, -3.69, 0.0, 3.69, -0.0, -0.01, 3.68, 0.01, -3.69, 0.01, 0.02, -3.59, -0.0, 3.64, 0.09, 0.04, 3.53, 0.07, -2.98, -0.06, -0.02, 3.4, -0.12, -3.48, -0.01, 0.13, -3.66, 0.0, 3.6, 0.04, 0.03, 3.68, 0.02, -3.68, -0.0, 0.0, -3.65, 0.0, 3.69, -0.0, 0.0, 3.69, 0.0, -3.69, 0.0, -0.0, -3.69, 0.0, 3.69, 0.0, 0.0, 3.69, -0.0, -3.69, 0.0, -0.0, -3.69, 0.0, 3.69, -0.01, 0.0, 3.68, 0.02, -3.67, 0.03, 0.01, -3.66, 0.04, 3.66, 0.1, 0.12, 3.37, 0.12, -3.0, 0.01, -0.0, 0.0, -0.0, -0.0, -0.0, -0.0, 0.0, 0.0, -0.0, -0.0, -0.0, -0.0, 0.0, 0.0, -0.0, -0.01, -0.05, 0.01, -0.0, 0.05, 0.0, -0.0, -0.0, -0.0, -0.0, 0.0, 0.0, 0.0, 0.0, 0.0, -0.0, -0.01, -0.02, 0.0, 0.01, -0.0, 0.03, 0.0, -0.02, 0.04], "structure": {"cell_A": [[4.993, 0.0, 0.0], [0.0, 9.576, 0.0], [0.0, 0.0, 50.4]], "symbols": "O Fe O Fe O O Fe O Fe O O Fe O Fe O O Fe O Fe O O Fe O Fe O O Fe O Fe O O Fe O Fe O O Fe O Fe O O Fe O Fe O O Fe O Fe O O Fe O Fe O O Fe O Fe O O Fe O Fe O O Fe O Fe O O Fe O Fe O O Fe O Fe O O Fe O Fe O O Fe O Fe O O Fe O Fe O O Fe O Fe O O Fe O Fe O O Fe O Fe O W W W W W W W W W W W W W W W W W W W W W W W W W W W W W W W W W W W W W W W W", "substrate_atoms": 110, "positions_from_the_learned_potential_A": [[1.43, 3.45, 7.65], [4.92, 2.82, 8.4], [3.7, 1.43, 8.5], [4.68, 9.39, 8.84], [4.02, 4.34, 9.13], [0.79, 2.04, 9.95], [2.46, 1.18, 10.05], [1.39, 4.58, 10.6], [0.0, 3.21, 11.19], [3.24, 2.47, 11.38], [1.72, 0.17, 11.84], [2.49, 4.23, 12.2], [1.02, 2.84, 12.71], [2.5, 1.47, 13.08], [4.23, 0.7, 13.44], [3.26, 3.25, 13.91], [4.99, 2.48, 14.27], [1.53, 1.1, 14.7], [2.5, 4.51, 15.14], [0.77, 3.75, 15.5], [4.23, 1.5, 15.97], [2.5, 0.74, 16.33], [3.46, 4.15, 16.76], [0.0, 2.77, 17.2], [1.73, 2.01, 17.56], [0.77, 4.55, 18.03], [2.5, 3.79, 18.39], [4.03, 2.41, 18.83], [2.5, 1.03, 19.26], [0.77, 0.26, 19.62], [1.73, 2.81, 20.09], [4.99, 2.04, 20.45], [3.46, 0.66, 20.89], [2.5, 4.07, 21.32], [4.23, 3.31, 21.68], [0.77, 1.06, 22.15], [2.5, 0.3, 22.51], [1.53, 3.71, 22.95], [0.0, 2.33, 23.38], [3.26, 1.56, 23.74], [4.23, 4.11, 24.22], [2.5, 3.35, 24.55], [0.99, 1.97, 25.03], [2.49, 0.63, 25.42], [1.76, 4.68, 25.77], [3.29, 2.4, 26.24], [0.03, 1.68, 26.68], [1.49, 0.24, 27.1], [2.58, 3.69, 27.42], [0.86, 3.01, 27.75], [4.11, 0.69, 28.18], [0.16, 4.58, 28.41], [3.47, 3.36, 29.18], [3.96, 1.63, 29.81], [0.89, 1.92, 30.06], [3.92, 8.24, 7.65], [2.43, 7.61, 8.4], [1.21, 6.22, 8.5], [2.18, 4.6, 8.84], [1.52, 9.13, 9.13], [3.29, 6.83, 9.95], [4.96, 5.97, 10.05], [3.89, 9.36, 10.6], [2.5, 8.0, 11.19], [0.74, 7.26, 11.38], [4.21, 4.96, 11.84], [4.99, 9.02, 12.2], [3.51, 7.63, 12.71], [0.0, 6.26, 13.08], [1.73, 5.49, 13.44], [0.77, 8.04, 13.91], [2.5, 7.27, 14.27], [4.03, 5.89, 14.7], [0.0, 9.3, 15.14], [3.26, 8.54, 15.5], [1.73, 6.29, 15.97], [4.99, 5.53, 16.33], [0.96, 8.94, 16.76], [2.5, 7.56, 17.2], [4.23, 6.79, 17.56], [3.26, 9.34, 18.03], [4.99, 8.57, 18.39], [1.53, 7.19, 18.83], [0.0, 5.81, 19.26], [3.26, 5.05, 19.62], [4.23, 7.59, 20.09], [2.5, 6.83, 20.45], [0.96, 5.45, 20.89], [0.0, 8.86, 21.32], [1.73, 8.1, 21.68], [3.26, 5.85, 22.15], [4.99, 5.09, 22.51], [4.03, 8.5, 22.95], [2.5, 7.12, 23.38], [0.77, 6.35, 23.74], [1.73, 8.9, 24.22], [0.0, 8.15, 24.53], [3.48, 6.78, 25.01], [0.01, 5.42, 25.36], [4.22, 9.4, 25.78], [0.75, 7.18, 26.24], [2.46, 6.41, 26.59], [4.04, 5.04, 26.99], [4.91, 8.5, 27.37], [3.24, 7.64, 27.92], [1.87, 5.45, 28.31], [2.43, 9.3, 28.68], [0.76, 8.0, 28.99], [2.82, 6.62, 29.62], [4.48, 5.59, 29.83], [3.33, 1.89, 42.75], [3.34, 4.29, 41.76], [0.85, 3.1, 41.54], [0.84, 0.69, 41.54], [3.34, 1.89, 40.32], [0.84, 1.89, 39.04], [4.58, 4.29, 39.06], [2.1, 4.29, 39.06], [3.34, 1.89, 37.76], [3.34, 4.29, 36.49], [0.85, 3.09, 36.49], [0.84, 0.7, 36.49], [3.35, 1.89, 35.2], [0.87, 1.9, 34.01], [4.58, 4.3, 33.94], [2.11, 4.3, 33.96], [3.39, 1.94, 32.55], [3.35, 4.23, 31.16], [0.95, 3.11, 31.64], [0.86, 0.62, 31.62], [3.33, 6.68, 42.75], [3.34, 9.07, 41.76], [0.85, 7.88, 41.54], [0.84, 5.48, 41.54], [3.34, 6.68, 40.32], [0.84, 6.68, 39.04], [4.58, 9.07, 39.06], [2.1, 9.07, 39.06], [3.34, 6.68, 37.76], [3.34, 9.07, 36.49], [0.85, 7.88, 36.49], [0.84, 5.48, 36.49], [3.33, 6.68, 35.17], [0.81, 6.7, 33.9], [4.59, 9.07, 33.96], [2.09, 9.06, 33.96], [3.27, 6.66, 32.52], [3.25, 9.04, 31.34], [0.7, 7.92, 30.88], [0.81, 5.51, 31.53]], "relaxed_positions_A": [[1.43, 3.45, 7.65], [4.92, 2.82, 8.4], [3.7, 1.43, 8.5], [4.68, 9.39, 8.84], [4.02, 4.34, 9.13], [0.79, 2.04, 9.95], [2.46, 1.18, 10.05], [1.39, 4.58, 10.6], [0.0, 3.21, 11.19], [3.24, 2.47, 11.38], [1.72, 0.17, 11.84], [2.49, 4.23, 12.2], [1.02, 2.84, 12.71], [2.5, 1.47, 13.08], [4.23, 0.7, 13.44], [3.26, 3.25, 13.91], [4.99, 2.48, 14.27], [1.53, 1.1, 14.7], [2.5, 4.51, 15.14], [0.77, 3.75, 15.5], [4.23, 1.5, 15.97], [2.5, 0.74, 16.33], [3.46, 4.15, 16.76], [0.0, 2.77, 17.2], [1.73, 2.01, 17.56], [0.77, 4.55, 18.03], [2.5, 3.79, 18.39], [4.03, 2.41, 18.83], [2.5, 1.03, 19.26], [0.77, 0.26, 19.62], [1.73, 2.81, 20.09], [4.99, 2.04, 20.45], [3.46, 0.66, 20.89], [2.5, 4.07, 21.32], [4.23, 3.31, 21.68], [0.77, 1.06, 22.15], [2.5, 0.3, 22.51], [1.53, 3.71, 22.95], [0.0, 2.33, 23.38], [3.26, 1.56, 23.74], [4.23, 4.11, 24.22], [2.49, 3.34, 24.58], [0.96, 1.95, 25.02], [2.47, 0.59, 25.47], [1.76, 4.64, 25.78], [3.28, 2.36, 26.29], [0.02, 1.63, 26.7], [1.46, 0.22, 27.12], [2.58, 3.65, 27.5], [0.82, 2.94, 27.73], [4.04, 0.61, 28.33], [0.17, 4.55, 28.48], [3.44, 3.37, 29.28], [3.98, 1.58, 29.91], [0.92, 1.84, 30.05], [3.92, 8.24, 7.65], [2.43, 7.61, 8.4], [1.21, 6.22, 8.5], [2.18, 4.6, 8.84], [1.52, 9.13, 9.13], [3.29, 6.83, 9.95], [4.96, 5.97, 10.05], [3.89, 9.36, 10.6], [2.5, 8.0, 11.19], [0.74, 7.26, 11.38], [4.21, 4.96, 11.84], [4.99, 9.02, 12.2], [3.51, 7.63, 12.71], [0.0, 6.26, 13.08], [1.73, 5.49, 13.44], [0.77, 8.04, 13.91], [2.5, 7.27, 14.27], [4.03, 5.89, 14.7], [0.0, 9.3, 15.14], [3.26, 8.54, 15.5], [1.73, 6.29, 15.97], [4.99, 5.53, 16.33], [0.96, 8.94, 16.76], [2.5, 7.56, 17.2], [4.23, 6.79, 17.56], [3.26, 9.34, 18.03], [4.99, 8.57, 18.39], [1.53, 7.19, 18.83], [0.0, 5.81, 19.26], [3.26, 5.05, 19.62], [4.23, 7.59, 20.09], [2.5, 6.83, 20.45], [0.96, 5.45, 20.89], [0.0, 8.86, 21.32], [1.73, 8.1, 21.68], [3.26, 5.85, 22.15], [4.99, 5.09, 22.51], [4.03, 8.5, 22.95], [2.5, 7.12, 23.38], [0.77, 6.35, 23.74], [1.73, 8.9, 24.22], [-0.01, 8.14, 24.57], [3.46, 6.76, 25.02], [0.02, 5.39, 25.4], [4.18, 9.38, 25.82], [0.79, 7.16, 26.29], [2.5, 6.39, 26.68], [4.06, 5.01, 27.02], [4.98, 8.44, 27.46], [3.3, 7.59, 27.99], [1.84, 5.42, 28.35], [2.48, 9.2, 28.7], [0.87, 8.02, 29.15], [2.79, 6.56, 29.77], [4.52, 5.62, 29.92], [3.36, 1.87, 42.79], [3.36, 4.27, 41.8], [0.87, 3.08, 41.57], [0.86, 0.67, 41.58], [3.36, 1.88, 40.36], [0.87, 1.88, 39.08], [4.61, 4.27, 39.1], [2.13, 4.27, 39.1], [3.37, 1.87, 37.79], [3.36, 4.27, 36.53], [0.87, 3.07, 36.53], [0.87, 0.68, 36.53], [3.37, 1.87, 35.21], [0.87, 1.88, 34.03], [4.62, 4.29, 33.96], [2.14, 4.29, 33.98], [3.38, 1.92, 32.61], [3.35, 4.22, 31.13], [0.93, 3.06, 31.64], [0.85, 0.61, 31.63], [3.36, 6.66, 42.79], [3.36, 9.06, 41.8], [0.87, 7.87, 41.57], [0.86, 5.46, 41.58], [3.36, 6.66, 40.36], [0.87, 6.66, 39.08], [4.61, 9.06, 39.1], [2.13, 9.06, 39.1], [3.37, 6.66, 37.79], [3.36, 9.06, 36.53], [0.87, 7.86, 36.53], [0.87, 5.47, 36.53], [3.36, 6.67, 35.2], [0.85, 6.67, 33.93], [4.6, 9.05, 33.99], [2.11, 9.04, 33.99], [3.3, 6.62, 32.57], [3.3, 9.04, 31.46], [0.79, 7.9, 31.06], [0.84, 5.45, 31.5]], "largest_force_eV_per_A": 0.067}, "notes_on_the_results": {"warnings": ["The crystals have begun to react or mix, and the values include that. These atoms have lost at least half of their shortest bonds to their own crystal, and are bonded to the other: 1 O of Fe₂O₃ (from Fe to W)."]}, "run_times": ["structure search with the learned potential PET-MAD and D3 (150 atoms): 371 s on 16 vCPUs (Intel Xeon).", "r²SCAN+rVV10 potentials and edges of a bulk crystal in our DFT code (10 atoms): 8 s on 16 vCPUs (AMD EPYC).", "HSE06 band edges of a bulk crystal in our DFT code (10 atoms): 16 s on 16 vCPUs (AMD EPYC).", "r²SCAN+rVV10 relaxation of a slab in our DFT code, 6 runs (40 to 150 atoms): 59 to 3,803 s each on 16 vCPUs (AMD EPYC, Intel Xeon).", "r²SCAN+rVV10 single point of a slab in our DFT code, 3 runs (110 to 150 atoms): 128 to 583 s each on 60 vCPUs (AMD EPYC, Intel Xeon).", "r²SCAN+rVV10 single point of a slab in our DFT code, 2 runs (40 atoms): 41 to 47 s each on 16 vCPUs (Intel Xeon)."]}